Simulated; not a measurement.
{"formula": "Rb3AgTe2", "space_group": "R-3c", "property": "band gap", "method": {"name": "HSE06, without phonons or spin–orbit coupling, but for the values that name the coupling", "program": "dft", "known_error": "In our tests on 80 compounds of Cu or Ag, HSE06 missed the measured gap by 0.35 eV on average, and was usually too narrow."}, "notes": ["The change that spin–orbit coupling makes to the gap is from HSE06 made self-consistent with it.", "Coordinates of k are in the reciprocal axes of the conventional cell."], "structure": {"cell": {"a": 9.766, "c": 19.964}, "sites": [["Rb", "18e", 0.2869, 0, 0.25], ["Ag", "6b", 0, 0, 0], ["Te", "12c", 0, 0, 0.1312]], "relaxed_in": "r²SCAN+rVV10", "starting_structure": "a guess, made by putting other elements into a known structure and scaling its cell"}, "values": {"band_gap_eV": 2.78, "gap_type": "indirect", "valence_top_at": "zone-boundary point k = (0, 0.5, 1)", "conduction_bottom_at": "Γ", "least_direct_gap_eV": 2.84, "least_direct_gap_at": "Γ", "band_gap_with_spin_orbit_eV": 2.59, "least_direct_gap_with_spin_orbit_eV": 2.64}, "ground_state": {"method": "r²SCAN+rVV10", "program": "dft", "energy_above_hull_meV_per_atom": 40, "band_gap_eV": 2.3, "band_gap_with_spin_orbit_eV": 2.13, "magnetic_order": "none"}, "run_times": {"this_property": ["HSE06 single point with band energies, 2 runs (12 atoms): 11 s (9 k-points, bands at 2 k-points) and 40 s (3×3×3 k-mesh, bands at 3 k-points) on 16 vCPUs.", "HSE06+SOC single point with band energies (12 atoms, 9 k-points, bands at 2 k-points): 1.9 min on 32 vCPUs (Intel Xeon).", "Together these used 74 vCPU-minutes."]}}